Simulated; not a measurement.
{"material": "amorphous Si₇₃La₁₄Al₁₃ oxide", "family": "silicate, aluminate and oxynitride glasses", "design": {"Al": 13, "Mg": 0, "Sr": 0, "La": 14, "Y": 0, "Sc": 0, "Ta": 0, "Ti": 0, "nitrogen": 0}, "nominal_atomic_percent": {"Si": 25.48, "La": 4.89, "Al": 4.54, "O": 65.1}, "method": "One small cell of this glass, which a learned potential quenched from the melt. r²SCAN in the DFT code relaxed the atoms without spin, in a cell whose volume the potential had set, and HSE06 was run on the result. A gap lies between a cell's highest filled and lowest empty levels at Γ, so tail and defect states count. The formation energy is from the elements' crystals and O₂ and N₂ molecules, with no correction. The quench is many orders of magnitude faster than any real melt's, and the glass has no hydrogen or pores, so a deposited film may be denser or lighter. This composition may crystallise or unmix when it is really melted.", "check_against_measurements": "None of these values has been checked against measurements.", "atoms_in_the_cell": {"Al": 4, "La": 4, "O": 52, "Si": 20}, "shows_crystalline_order": false, "formation_energy_ev_per_atom": -3.057, "r2scan_gap_ev": 4.752, "hse06_gap_ev": 5.994, "relaxation": {"converged": true, "steps": 9, "energy_change_ev": -0.104, "largest_force_left_ev_per_angstrom": 0.021}, "structure_from_the_learned_potential": {"cubic_cell_side_angstrom": 10.571, "positions_angstrom": {"Al": [[8.417, 5.485, 8.057], [2.312, 9.705, 0.404], [3.86, 7.775, 9.106], [7.115, 5.682, 3.013]], "La": [[1.598, 6.694, 5.643], [2.063, 3.241, 4.111], [7.879, 2.885, 0.19], [3.473, 7.131, 2.465]], "O": [[9.703, 2.025, 1.126], [1.277, 1.917, 5.74], [2.506, 6.783, 9.462], [5.349, 1.04, 0.203], [8.946, 3.159, 4.539], [9.905, 6.894, 1.273], [5.546, 6.459, 5.732], [5.816, 4.814, 3.784], [6.776, 4.994, 8.378], [7.069, 2.392, 2.698], [1.895, 4.28, 9.909], [5.859, 9.036, 5.91], [1.532, 8.34, 1.124], [2.185, 10.449, 7.14], [8.457, 5.737, 4.108], [5.532, 2.843, 8.899], [4.267, 2.602, 3.777], [0.456, 10.035, 5.12], [8.64, 7.219, 8.023], [3.985, 7.837, 7.357], [3.626, 7.961, 4.733], [1.292, 0.503, 0.367], [8.495, 1.72, 9.021], [4.088, 4.964, 8.553], [10.088, 9.115, 2.775], [6.392, 9.406, 0.993], [3.265, 1.463, 9.082], [10.203, 0.491, 7.379], [6.226, 7.053, 2.197], [6.478, 8.775, 8.502], [3.146, 9.453, 9.373], [4.854, 0.072, 7.668], [5.237, 3.973, 6.396], [3.98, 3.183, 0.445], [7.856, 5.181, 1.432], [1.2, 7.145, 3.316], [5.408, 0.434, 2.841], [9.029, 4.843, 6.598], [8.896, 0.614, 3.891], [2.786, 5.095, 1.827], [3.779, 9.688, 1.38], [6.633, 1.643, 4.889], [7.563, 0.123, 7.13], [4.959, 7.462, 10.483], [7.706, 7.448, 10.485], [9.071, 5.209, 9.753], [1.61, 2.848, 1.573], [0.346, 4.882, 4.76], [8.863, 9.632, 9.156], [3.379, 5.187, 4.827], [0.754, 0.913, 2.927], [1.699, 5.307, 7.396]], "Si": [[4.733, 7.851, 5.913], [0.618, 1.531, 1.381], [8.768, 6.114, 0.466], [2.559, 3.925, 0.766], [2.482, 5.326, 8.78], [6.251, 7.816, 0.781], [7.98, 8.314, 8.945], [5.646, 1.865, 3.567], [5.424, 4.239, 7.998], [4.981, 5.026, 5.151], [0.879, 0.509, 6.356], [5.197, 10.452, 1.364], [8.009, 1.963, 4.049], [6.205, 9.85, 7.257], [3.341, 0.076, 8.225], [9.311, 4.703, 5.022], [4.481, 2.138, 9.912], [8.812, 0.419, 8.176], [10.32, 10.436, 3.697], [0.353, 7.854, 2.138]]}}, "structure_relaxed_by_dft": {"cubic_cell_side_angstrom": 10.571, "positions_angstrom": {"Al": [[8.418, 5.476, 8.053], [2.303, 9.727, 0.407], [3.868, 7.752, 9.12], [7.128, 5.713, 3.031]], "La": [[1.566, 6.69, 5.697], [2.071, 3.237, 4.116], [7.886, 2.888, 0.203], [3.456, 7.093, 2.508]], "O": [[9.706, 2.07, 1.14], [1.277, 1.915, 5.745], [2.539, 6.754, 9.532], [5.404, 1.061, 0.168], [8.976, 3.157, 4.53], [9.913, 6.928, 1.252], [5.525, 6.457, 5.758], [5.8, 4.872, 3.769], [6.768, 4.998, 8.377], [7.088, 2.427, 2.685], [1.897, 4.267, 9.926], [5.827, 9.031, 5.906], [1.557, 8.353, 1.149], [2.147, 10.43, 7.145], [8.47, 5.734, 4.12], [5.53, 2.827, 8.855], [4.286, 2.571, 3.755], [0.431, 10.042, 5.117], [8.653, 7.216, 8.022], [3.959, 7.822, 7.372], [3.588, 7.948, 4.762], [1.239, 0.495, 0.357], [8.48, 1.716, 9.032], [4.076, 4.951, 8.522], [10.096, 9.126, 2.764], [6.399, 9.422, 0.954], [3.256, 1.429, 9.089], [10.172, 0.504, 7.363], [6.253, 7.098, 2.213], [6.477, 8.74, 8.487], [3.121, 9.427, 9.373], [4.832, 0.046, 7.681], [5.26, 3.971, 6.368], [3.984, 3.149, 0.422], [7.865, 5.207, 1.446], [1.19, 7.136, 3.305], [5.478, 0.44, 2.808], [9.036, 4.843, 6.596], [8.889, 0.619, 3.871], [2.846, 5.047, 1.837], [3.781, 9.764, 1.353], [6.654, 1.667, 4.874], [7.539, 0.109, 7.154], [4.969, 7.445, 10.496], [7.706, 7.448, 10.472], [9.071, 5.203, 9.76], [1.625, 2.834, 1.576], [0.361, 4.878, 4.76], [8.858, 9.629, 9.153], [3.367, 5.183, 4.839], [0.746, 0.919, 2.923], [1.652, 5.351, 7.458]], "Si": [[4.706, 7.84, 5.925], [0.612, 1.543, 1.386], [8.772, 6.119, 0.471], [2.578, 3.9, 0.77], [2.481, 5.318, 8.809], [6.263, 7.831, 0.782], [7.98, 8.303, 8.933], [5.674, 1.866, 3.561], [5.421, 4.236, 7.97], [4.971, 5.037, 5.146], [0.859, 0.52, 6.346], [5.221, 10.479, 1.331], [8.03, 1.981, 4.033], [6.183, 9.827, 7.258], [3.313, 0.047, 8.228], [9.334, 4.698, 5.023], [4.494, 2.12, 9.873], [8.791, 0.418, 8.186], [10.314, 10.446, 3.689], [0.364, 7.867, 2.14]]}}, "run_times": ["a learned potential's quench at 7 K/ps in LAMMPS, 4 melts to a run, 4 runs (401 atoms): 4,134 to 4,188 s each on 4 vCPUs (AMD EPYC).", "a learned potential's quench of 6 small cells in LAMMPS (80 atoms): 247 s on 4 vCPUs (AMD EPYC).", "r²SCAN relaxation, 6 runs (78 to 83 atoms): 33 to 47 s each on 16 vCPUs (AMD EPYC, Intel Xeon).", "r²SCAN single point, 6 runs (78 to 83 atoms): 6 to 10 s each on 16 vCPUs (AMD EPYC, Intel Xeon).", "HSE06 single point, 6 runs (78 to 83 atoms): 12 to 26 s each on 16 vCPUs (AMD EPYC, Intel Xeon)."]}